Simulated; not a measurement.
{"formula": "Y2Mn7B3", "space_group": "P6/mmm", "property": "magnetic ground state among collinear orders", "method": {"name": "r²SCAN", "program": "dft", "known_error": "On metals of V to Ni other than oxides and halides in our tests, it told rightly whether a magnet has a net moment or is an antiferromagnet in 82 of 96, made strong magnets' net moments 14% too large on average, and gave moments to 13 of 22 that have no magnetic order. Its competing phases and elements may have used any of our builds. Put on one zero, their energies agreed within 0.13 meV per atom in nine of ten, but about one magnetic run in fifty ended in another state."}, "notes": ["The moments are spins alone, and a site's is that within a sphere whose radius is about 0.4 of its atom's shortest bond.", "A label such as Y1 counts that element's sites, in the structure's order.", "Moments that are too large can reverse the polarisation's sign, as they do in iron.", "In our tests r²SCAN made most magnetic metals' net moments too large, a few by over half. A weak moment can be several times too large, and even a large one may not be real.", "r²SCAN's large moments on Mn made several metals' volumes over 5% too large in our tests."], "caution": "Some of these results are doubtful; see the notes after them.", "values": {"magnetic_order": "ferrimagnetic", "kind_of_order_is_decided_in_this_method": false, "net_moment_μB_per_formula_unit": 10.59, "magnetisation_T": 0.78, "site_moments_μB": {"Y1": -0.17, "Y2": -0.17, "Y3": -0.16, "Mn1": -3.56, "Mn2": 2.62, "Mn3": 2.12, "B1": -0.21, "B2": -0.23}, "spin_polarisation_at_fermi_level_percent": -55, "list_of_orders": [{"order": "the ground state's order (spins opposed in none of the Mn2–Mn2 pairs at 2.66 Å, all of the Mn1–Mn2 pairs at 2.70 Å, none of the Mn3–Mn3 pairs at 3.04 Å and none of the Mn2–Mn2 pairs at 4.44 Å)", "energy_meV_per_magnetic_atom": -73}, {"order": "spins opposed in 2/3 of the Mn2–Mn2 pairs at 2.66 Å, 2/3 of the Mn1–Mn2 pairs at 2.70 Å, none of the Mn3–Mn3 pairs at 3.04 Å and none of the Mn2–Mn2 pairs at 4.44 Å", "energy_meV_per_magnetic_atom": -61}, {"order": "spins opposed in none of the Mn2–Mn2 pairs at 2.66 Å, all of the Mn1–Mn2 pairs at 2.70 Å, all of the Mn3–Mn3 pairs at 3.04 Å and none of the Mn2–Mn2 pairs at 4.44 Å", "energy_meV_per_magnetic_atom": -58}, {"order": "parallel spins", "energy_meV_per_magnetic_atom": 0}]}, "structure": {"cell": {"a": 5.275, "c": 13.207}, "sites": [["Y", "1a", 0, 0, 0], ["Y", "1b", 0, 0, 0.5], ["Y", "2e", 0, 0, 0.2657], ["Mn", "2c", "1/3", "2/3", 0], ["Mn", "6i", 0.5, 0, 0.1595], ["Mn", "6i", 0.5, 0, 0.3862], ["B", "2d", "1/3", "2/3", 0.5], ["B", "4h", "1/3", "2/3", 0.2729]], "relaxed_in": "r²SCAN", "starting_structure": "a guess, made by putting other elements into another crystal's structure, and relaxing or resizing it with learned potentials"}, "ground_state": {"method": "r²SCAN", "program": "dft", "energy_above_hull_meV_per_atom": 66}, "notes_on_the_results": {"notes": ["By their coarse meshes of k-points, the list's energies can be several meV off.", "The polarisation is averaged over about 0.1 eV, and is negative since it favours the minority spin.", "The magnetic order is undecided, since the runs disagree on how the lowest states rank. One of them has a net moment of 11.1 μB per formula unit, and the values are for another. Spins are opposed in all of the Mn1–Mn2 pairs at 2.60 Å and in none of the Mn2–Mn2 pairs at 2.64 Å.", "This is the lowest state found from 82 collinear starts. The list's distances and energies, per Mn, are from rougher runs with fewer k-points, on the structure relaxed from parallel spins. With the two compared states relaxed and with the full k-points, this state lies 89 meV per Mn below parallel spins. The list leaves out further states, from −53 up."]}}